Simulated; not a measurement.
{"property": "binding of a point defect to a dislocation", "host": "Rh", "host_structure": "fcc", "dislocation": "1/2⟨110⟩ edge dislocation", "burgers_vector": "1/2⟨110⟩, 2.67 Å long", "line": "⟨112⟩", "glide_plane": "{111}", "defect": "Mo in place of Rh", "series": ["Substitutes for Rh, and its vacancy, at the 1/2⟨110⟩ edge dislocation in Rh, by defect", "Mo in place of Rh at the dislocations of Rh, by dislocation", "Substitutional Mo at the 1/2⟨110⟩ edge dislocation in fcc elements, by host"], "definition": "The defect's energy in the perfect crystal less that at its best place found at the core, each over the same cell without it, so that a positive value means attraction. The defect is defined by the atoms added and removed, and may take any shape.", "cell": "A periodic cell of 744 atoms, 9.3 Å long along the line, has two straight dislocations of opposite sign. Each lies 24 Å from the nearest other, and the cell was strained to cancel its mean normal stresses across the line, which leaves shear stresses of up to 1.4 GPa. Like dislocations repeat every 42 Å on a glide plane, which makes a split or spread core narrower than a lone one. One dislocation takes the defect.", "method": "Plane-wave PAW DFT in our DFT code, at 0 K, with no vibrations or spin–orbit coupling. Every run has a cutoff of 330 eV (the middle of its fade, and below the program's default for many elements), with our DFT code's larger frozen core for Rh, and Gaussian smearing of 0.25 eV. PBEsol relaxed the structures, at its own lattice. The values in r²SCAN and RPBE are single points on those, scaled to each one's own volume. Each supercell's energy follows our DFT code's search for lower electronic states, magnetic ones included. The reference is a perfect supercell of 288 atoms with the same length along the line. Forces are under 0.02 eV/Å, with the atoms over 11 Å across the line from the defect held, on a 1×1×2 k-mesh that is shifted by a quarter step. Half-shifted meshes of 2×2×7 and 3×3×7 in the two cells, run from the same moments with no new search, change PBEsol's binding by -0.04 eV, which is added to each method's value. They also decide between places within 0.08 eV.", "search": "At the core the learned potential PET-MAD made 47 relaxations, from unlike sites and from random leaps. DFT relaxed 6 structures: the lowest of those and some sites picked for their strain or bonding. The perfect crystal was searched likewise, with 1 in DFT.", "known_errors": "This kind of calculation narrowly missed its check against measurements. r²SCAN gave 9 of 13 bindings within a factor of 1.5 (median error 18%), while H in Al, N in Fe, O in Ta and Ag in Al were 36 to 70% too weak. Differences between like cases had 13 of 16 signs right, but a median error of 53%, where 50% was allowed. That covers only the hosts Al, Fe, Ni, Cu, Ag, Ta and W. In a test with embedded-atom potentials, this cell bound a vacancy 16% more strongly in Al and 26% more strongly in Cu than a cell over twice as wide. In 5 DFT repeats, a line at least half as long again changed the binding by 0.015 eV (3%) on average. In 11 random cases, a search twice as wide and from another seed changed none by over 0.03 eV (3%). On nine bindings in Al, Cu, Mo and W, eight of them in smaller cells, r²SCAN in VASP differed by 0.012 eV (2%) on average, and by at most 0.035 eV (9%). On 27 in Al, Nb and Ta it differed by 0.029 eV (4%) on average, and most for Fe, whose moments differed too: by 0.12 eV (14%) in Ta, and by 0.23 eV in Nb, where our DFT code found no binding. In 58 tests of r²SCAN, PBEsol and RPBE on small cells, these settings gave forces within 0.5% of those at 600 eV with the default cores.", "binding_energy_eV": {"PBEsol": 0.27, "r²SCAN": 0.27, "RPBE": 0.2}, "agreement": "All find attraction. They span 0.07 eV, or 28% of their mean size.", "by_place": {"about": "PBEsol's binding at each unlike place that it relaxed, on the relaxations' mesh, plus the finer meshes' change of the best place's binding. So the other rows can be 0.1 eV off.", "columns": ["x from the core's middle (Å)", "y", "the clean site's volume (% over the crystal's)", "nearest atoms", "binding (eV)"], "rows": [[-2.7, 3.4, 4.8, "12 Rh at 2.61–2.83 Å", 0.27], [0.2, 1.3, 4.7, "12 Rh at 2.55–2.83 Å", 0.27], [-4.1, 1.3, 7.6, "12 Rh at 2.57–2.96 Å", 0.11], [18.4, -0.3, 0.0, "12 Rh at 2.65–2.67 Å", 0.01, "between the dislocations"], [-3.7, -3.1, -3.2, "12 Rh at 2.56–2.69 Å", -0.02], [-4.9, -0.9, -2.3, "11 Rh at 2.53–2.69 Å", -0.17]]}, "structures_in_PBEsol": {"about": "Of the main states. Atoms are given in Å from the guest, with z along the line, and at the core y normal to {111}. The crystal's nearest neighbours are 2.67 Å apart. A Löwdin charge depends on its basis, and suits only a comparison of the two places.", "clean_core": {"atoms_unlike_the_crystal's_by_common_neighbour_analysis_in_4.63_ang_of_line": {"hcp": 10, "other": 8}}, "at_the_core": {"ang_from_the_core's_middle": 4.3, "side": "away from the extra half-plane (stretched)", "clean_site's_Voronoi_volume_percent_over_the_crystal's": 4.8, "nearest_atoms": "12 Rh at 2.61–2.83 Å", "ang_off_its_site": 0.03, "host_atoms_that_moved_over_0.3_bonds": 0, "Lowdin_charge_e": 0.27, "moment_added_to_the_cell_muB": 0.0, "atoms": ["Mo 0.00 0.00 0.00", "Rh 1.44 -2.10 -0.59", "Rh -1.47 -2.06 -0.68", "Rh -1.41 0.06 2.27", "Rh -1.33 2.22 0.68", "Rh 1.41 0.02 -2.28", "Rh 0.02 -2.09 1.71", "Rh 1.44 2.17 0.71", "Rh 1.41 0.03 2.32", "Rh -1.40 0.06 -2.32", "Rh 0.06 2.19 -1.61", "Rh -2.81 0.12 -0.05", "Rh 2.83 0.03 0.03", "Rh 0.00 -2.10 -2.94", "Rh 0.06 2.20 3.03", "Rh -2.94 -2.01 1.56", "Rh -2.73 2.28 -1.64", "Rh 2.87 2.16 -1.61", "Rh 2.85 -2.10 1.74"]}, "in_the_perfect_crystal": {"nearest_atoms": "12 Rh at 2.66 Å", "ang_off_its_site": 0.0, "host_atoms_that_moved_over_0.3_bonds": 0, "Lowdin_charge_e": 0.25, "moment_added_to_the_cell_muB": 0.0, "atoms": ["Mo 0.00 0.00 0.00", "Rh 1.33 0.00 2.30", "Rh -1.33 0.00 -2.30", "Rh 1.33 0.00 -2.30", "Rh -1.33 0.00 2.30", "Rh 2.66 0.00 0.00", "Rh -2.66 0.00 0.00", "Rh 0.00 -2.17 1.54", "Rh 1.33 -2.17 -0.77", "Rh 0.00 2.17 -1.54", "Rh -1.33 -2.17 -0.77", "Rh 1.33 2.17 0.77", "Rh -1.33 2.17 0.77", "Rh 2.67 -2.18 1.54", "Rh -2.67 2.18 -1.54", "Rh 2.67 2.18 -1.54", "Rh -2.67 -2.18 1.54", "Rh 0.00 -2.18 -3.09", "Rh 0.00 2.18 3.09"]}}, "run_times": ["PBEsol relaxation of the host alone in the dipole's cell, with a search for lower electronic states, in our DFT code (744 atoms): 226 s on one H200.", "a search of a defect's sites and shapes, with the learned potential PET-MAD, 2 runs (288 to 744 atoms): 144 to 182 s each on 16 vCPUs (AMD EPYC, Intel Xeon).", "PBEsol relaxation of the defect in the dipole's cell, with a search for lower electronic states, in our DFT code, 3 runs (744 atoms): 226 to 232 s each on one H100.", "PBEsol relaxation of the defect in the dipole's cell, with a search for lower electronic states, in our DFT code, 3 runs (744 atoms): 207 to 211 s each on one H200.", "PBEsol single point of the host alone in the dipole's cell, on a finer mesh, in our DFT code (744 atoms): 194 s on one H200.", "PBEsol single point of the defect in the dipole's cell, on a finer mesh, in our DFT code, 2 runs (744 atoms): 114 to 181 s each on one H200.", "PBEsol single point of the defect in the dipole's cell, on a finer mesh, in our DFT code, which lacked memory, which ended unfinished: 3 s on 32 vCPUs (Intel Xeon).", "PBEsol single point of the host alone in the dipole's cell, on a finer mesh, in our DFT code (744 atoms): 136 s on one H100.", "PBEsol single point of the defect in the dipole's cell, on a finer mesh, in our DFT code (744 atoms): 148 s on one H100.", "r²SCAN single point of the defect in the dipole's cell, with a search for lower electronic states, in our DFT code (744 atoms): 387 s on one H100.", "r²SCAN single point of the host alone in the dipole's cell, with a search for lower electronic states, in our DFT code (744 atoms): 344 s on one H200.", "RPBE single point of the defect in the dipole's cell, with a search for lower electronic states, in our DFT code (744 atoms): 215 s on one H200.", "RPBE single point of the host alone in the dipole's cell, with a search for lower electronic states, in our DFT code (744 atoms): 210 s on one H200.", "PBEsol relaxation of the host alone in the perfect supercell, with a search for lower electronic states, in our DFT code (288 atoms): 783 s on 16 vCPUs (AMD EPYC).", "PBEsol relaxation of the defect in the perfect supercell, with a search for lower electronic states, in our DFT code (288 atoms): 1,414 s on 16 vCPUs (AMD EPYC).", "PBEsol single point of the host alone in the perfect supercell, on a finer mesh, in our DFT code (288 atoms): 35 s on one H200.", "PBEsol single point of the defect in the perfect supercell, on a finer mesh, in our DFT code (288 atoms): 27 s on one H200.", "r²SCAN single point of the defect in the perfect supercell, with a search for lower electronic states, in our DFT code (288 atoms): 3,550 s on 16 vCPUs (Intel Xeon).", "r²SCAN single point of the host alone in the perfect supercell, with a search for lower electronic states, in our DFT code (288 atoms): 1,391 s on 16 vCPUs (AMD EPYC).", "RPBE single point of the defect in the perfect supercell, with a search for lower electronic states, in our DFT code (288 atoms): 1,438 s on 16 vCPUs (AMD EPYC).", "RPBE single point of the host alone in the perfect supercell, with a search for lower electronic states, in our DFT code (288 atoms): 789 s on 16 vCPUs (AMD EPYC)."]}